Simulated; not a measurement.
{"material": "P6₃mc AlN(10-10) on R-3c NaNO₃(10-14)", "family": "junctions of semiconductors and insulators", "design": {"substrate": "NaNO3", "film": "AlN", "fit": 1}, "method": "One abrupt interface between two stoichiometric slabs in vacuum, at 0 K, with the film strained to the substrate. Indices are on the axes of each space group's standard setting. Each crystal was relaxed beforehand in r²SCAN+rVV10 in VASP. The learned potential PET-MAD ranked its faces and endings, and with D3 chose the arrangement, and but for magnetic metals and some other magnets set the film's thinning and inner displacements and each slab's far face, which DFT holds as they are. r²SCAN+rVV10 in our DFT code (PAW, 480 eV, dipole correction) relaxed up to 6 Å on each side of the interface, and the same atoms of each slab alone, for up to three pairs of endings. The values are those of the pair with the highest work of separation less the cost of its two cuts, which is the potential's less what the bare slabs gain in DFT. Band edges are those of the unstrained bulk crystals in HSE06, plus any spin–orbit shift from r²SCAN in VASP, lined up by the atoms' potentials in each slab's middle, and followed to the interface along any field there.", "check_against_measurements": {"summary": "The valence offsets were compared with published measurements on 103 pairs, whatever face was measured, and the conduction offsets on 40, many of them derived from measured gaps. They were 0.91 and 0.93 eV off (root mean square). Half of the valence offsets were within 0.38 eV, but 19 missed by over 1 eV, and the worst by 3.9 eV. Sorted afterwards, those with a face that is said to be made neutral by a partly filled plane, or with a warning of a field, did no better than predicting no change, and those with a gap of over 6 eV were about 1.2 eV off. The work and the dipole are unchecked. About a fifth of the library was added after this comparison: most of its magnets, ordered alloys and semimetals, every crystal of over 24 atoms, and those with Pr, Nd or a noble gas.", "properties": {"valence offset": {"bar": "missed, with a mean error in a change of 0.92 eV, against a bar of 0.35 and 1.76 for predicting no change", "least_change_taken_as_resolved": "0.95 eV"}, "conduction offset": {"bar": "missed, with a mean error in a change of 0.70 eV, against a bar of 0.35 and 1.42 for predicting no change", "least_change_taken_as_resolved": "0.95 eV"}}}, "known_limit": "Our DFT code often warns that a k-mesh, which is shifted off Γ, lacks the crystal's symmetry. For 107 bulk crystals with that warning, the HSE06 gaps were within 0.1 eV of VASP's. Its effect on the slabs is untested.", "warnings": ["Nothing tests how far the two crystals would react in time, or whether this interface could be grown. Other faces, endings or oxygen contents can give very different values."], "caution": "Some of these results are doubtful; see the notes after them.", "substrate": {"formula": "NaNO3", "space_group": "R-3c", "lattice_lengths_A": [5.034, 5.034, 15.959], "face": "(10-14)", "cells_in_the_ending": 1, "outer_planes_before_relaxing": "O₂, Na₂N₂O₂ at 0.7 Å, O₂ at 1.5 Å, O₂ at 2.9 Å", "on_the_relaxed_bare_face": "each element's outermost atom lies at a depth of 0.0 Å for O, 0.7 Å for N and 0.8 Å for Na", "hse06_gap_eV": 5.13, "r2scan_rvv10_gap_without_spin_orbit_coupling_eV": 3.61, "spin_orbit_coupling_included": false, "bare_ionisation_energy_eV": 7.99, "bare_electron_affinity_eV": 2.86}, "film": {"formula": "AlN", "space_group": "P6_3mc", "lattice_lengths_A": [3.102, 3.102, 4.972], "face": "(10-10)", "cells_in_the_ending": 1, "outer_planes_before_relaxing": "AlN, AlN at 0.9 Å, AlN at 2.7 Å", "on_the_relaxed_bare_face": "each element's outermost atom lies at a depth of 0.0 Å for N and 0.2 Å for Al", "note": "The lattice lengths are the unstrained crystal's, and the bare levels the strained film's.", "hse06_gap_eV": 5.64, "r2scan_rvv10_gap_without_spin_orbit_coupling_eV": 4.88, "spin_orbit_coupling_included": false, "bare_ionisation_energy_eV": 6.89, "bare_electron_affinity_eV": 1.24}, "fit": "5 cells of AlN(10-10) on 2 of NaNO₃(10-14), with [0001] along [1-210], in 79.3 Å² and 280 atoms; the film is strained by +1.6% and +1.3% in the plane and −0.8% along its normal", "values": {"valence_offset_eV": 2.25, "conduction_offset_eV": 2.77, "work_of_separation_J_per_m2": 1.12, "shortest_distance_across_A": 1.94, "interface_dipole_eV": 1.15, "alignment": "staggered (type II), with the lower conduction edge in NaNO₃ and the higher valence edge in AlN"}, "standard_errors": {}, "definitions": {"valence_offset_eV": "The film's valence edge less the substrate's.", "conduction_offset_eV": "The film's conduction edge less the substrate's.", "work_of_separation_J_per_m2": "The energy to part the interface into two relaxed slabs, with the film still strained.", "shortest_distance_across_A": "The shortest distance between an atom of the substrate and one of the film.", "interface_dipole_eV": "How far joining raises the film's levels against the substrate's, from where a common vacuum level puts them."}, "search": ["the learned potential PET-MAD, with D3's dispersion, relaxed 32 placings, and has a work of separation of 1.24 J/m² for this one", "NaNO₃ ends, before relaxing and in one cell of its face, in O₂, Na₂N₂O₂ at 0.7 Å, O₂ at 1.5 Å, O₂ at 2.9 Å", "AlN ends, before relaxing and in one cell of its face, in AlN, AlN at 0.9 Å, AlN at 2.7 Å"], "other_endings": [], "bonding": "shortest distance across 1.94 Å (Al–O, the film's atom first); contacts within 1.17 times their covalent radii and 0.7 Å of both atoms' shortest: Al–O 5.0 per nm² at 1.94–1.98 Å, N–Na 6.3 per nm² at 2.39–2.61 Å, Al–Na 2.5 per nm² at 2.91–3.05 Å", "structure": {"cell_A": [[5.034, 0.0, 0.0], [0.0, 15.76, 0.0], [0.0, 0.0, 51.2]], "symbols": "O O Na Na N N O O O O O O Na Na N N O O O O O O Na Na N N O O O O O O Na Na N N O O O O O O Na Na N N O O O O O O Na Na N N O O O O O O Na Na N N O O O O O O Na Na N N O O O O O O Na Na N N O O O O O O Na Na N N O O O O O O Na Na N N O O O O O O Na Na N N O O O O O O Na Na N N O O O O O O Na Na N N O O O O Al N Al N Al N Al N Al N Al N Al N Al N Al N Al N Al N Al N Al N Al N Al N Al N Al N Al N Al N Al N Al N Al N Al N Al N Al N Al N Al N Al N Al N Al N Al N Al N Al N Al N Al N Al N Al N Al N Al N Al N Al N Al N Al N Al N Al N Al N Al N Al N Al N Al N Al N Al N Al N Al N Al N Al N Al N Al N Al N Al N Al N Al N Al N Al N Al N Al N Al N Al N Al N Al N", "substrate_atoms": 140, "positions_from_the_learned_potential_A": [[1.85, 5.63, 6.66], [3.17, 1.68, 6.67], [5.02, 0.47, 7.47], [0.0, 4.42, 7.46], [2.51, 2.46, 7.37], [2.51, 6.4, 7.37], [1.25, 2.44, 7.33], [3.76, 6.38, 7.33], [3.08, 3.28, 8.12], [1.94, 7.22, 8.13], [4.38, 0.91, 9.67], [0.64, 4.84, 9.67], [2.52, 3.64, 10.39], [2.51, 7.58, 10.39], [0.0, 5.63, 10.4], [5.03, 1.69, 10.41], [3.79, 5.62, 10.38], [1.24, 1.68, 10.38], [0.61, 6.42, 11.15], [4.42, 2.49, 11.15], [1.89, 4.06, 12.65], [3.15, 0.12, 12.65], [5.03, 6.83, 13.38], [5.03, 2.89, 13.38], [2.52, 0.92, 13.38], [2.52, 4.86, 13.38], [1.26, 0.92, 13.38], [3.78, 4.86, 13.38], [3.15, 1.73, 14.12], [1.89, 5.67, 14.12], [4.41, 7.28, 15.59], [0.63, 3.34, 15.59], [2.52, 2.17, 16.33], [2.52, 6.11, 16.33], [5.03, 4.14, 16.33], [5.03, 0.2, 16.33], [3.78, 4.14, 16.33], [1.26, 0.2, 16.33], [0.63, 4.94, 17.06], [4.41, 1.0, 17.06], [1.89, 2.61, 18.54], [3.15, 6.55, 18.54], [5.03, 5.39, 19.27], [5.03, 1.45, 19.27], [2.52, 7.36, 19.27], [2.52, 3.42, 19.27], [1.26, 7.36, 19.27], [3.78, 3.42, 19.27], [3.15, 0.28, 20.01], [1.89, 4.22, 20.01], [4.5, 5.79, 21.67], [0.72, 2.0, 21.65], [2.54, 0.64, 22.23], [2.48, 4.58, 22.23], [0.03, 2.69, 22.44], [0.05, 6.62, 22.4], [3.83, 2.72, 22.32], [1.3, 6.55, 22.56], [0.6, 3.36, 23.34], [4.44, 7.51, 22.99], [1.08, 0.75, 24.69], [3.37, 5.62, 24.76], [4.44, 3.11, 25.68], [4.45, 15.08, 25.55], [2.49, 5.79, 25.6], [2.09, 1.29, 25.11], [1.92, 4.78, 26.1], [3.18, 1.21, 24.52], [2.15, 6.97, 25.95], [2.06, 2.0, 26.17], [1.85, 13.51, 6.66], [3.17, 9.56, 6.67], [5.02, 8.35, 7.47], [0.0, 12.3, 7.46], [2.51, 10.34, 7.37], [2.51, 14.28, 7.37], [1.25, 10.32, 7.33], [3.76, 14.26, 7.33], [3.08, 11.16, 8.12], [1.94, 15.1, 8.13], [4.38, 8.79, 9.67], [0.64, 12.72, 9.67], [2.52, 11.52, 10.39], [2.51, 15.46, 10.39], [0.0, 13.51, 10.4], [5.03, 9.57, 10.41], [3.79, 13.5, 10.38], [1.24, 9.56, 10.38], [0.61, 14.3, 11.15], [4.42, 10.37, 11.15], [1.89, 11.94, 12.65], [3.15, 8.0, 12.65], [5.03, 14.71, 13.38], [5.03, 10.77, 13.38], [2.52, 8.8, 13.38], [2.52, 12.74, 13.38], [1.26, 8.8, 13.38], [3.78, 12.74, 13.38], [3.15, 9.61, 14.12], [1.89, 13.55, 14.12], [4.41, 15.16, 15.59], [0.63, 11.22, 15.59], [2.52, 10.05, 16.33], [2.52, 13.99, 16.33], [5.03, 12.02, 16.33], [5.03, 8.08, 16.33], [3.78, 12.02, 16.33], [1.26, 8.08, 16.33], [0.63, 12.82, 17.06], [4.41, 8.88, 17.06], [1.89, 10.49, 18.54], [3.15, 14.43, 18.54], [5.03, 13.27, 19.27], [5.03, 9.33, 19.27], [2.52, 15.24, 19.27], [2.52, 11.3, 19.27], [1.26, 15.24, 19.27], [3.78, 11.3, 19.27], [3.15, 8.16, 20.01], [1.89, 12.1, 20.01], [4.45, 13.53, 21.51], [0.65, 9.74, 21.5], [2.52, 8.57, 22.2], [2.46, 12.46, 22.18], [5.02, 10.49, 22.24], [0.0, 14.38, 22.22], [3.77, 10.52, 22.14], [1.25, 14.44, 22.22], [0.56, 11.19, 23.1], [4.37, 15.16, 22.93], [0.95, 9.34, 25.2], [2.93, 13.14, 24.43], [4.5, 11.38, 25.4], [4.47, 7.68, 25.37], [1.98, 13.54, 25.11], [2.04, 9.9, 25.27], [0.81, 13.25, 24.88], [3.03, 9.53, 24.62], [2.25, 14.32, 26.12], [2.17, 10.93, 26.03], [3.93, 12.49, 44.36], [2.17, 12.49, 44.54], [1.57, 10.91, 43.81], [4.69, 10.91, 43.77], [4.04, 10.91, 41.91], [2.14, 10.91, 41.94], [1.55, 9.33, 41.08], [4.66, 9.33, 41.09], [4.05, 12.49, 39.29], [2.14, 12.49, 39.29], [1.53, 10.91, 38.41], [4.66, 10.91, 38.42], [4.05, 10.91, 36.63], [2.14, 10.91, 36.62], [1.53, 9.33, 35.75], [4.66, 9.33, 35.75], [4.05, 12.49, 33.96], [2.14, 12.49, 33.95], [1.53, 10.91, 33.08], [4.66, 10.91, 33.09], [4.07, 10.91, 31.27], [2.15, 10.9, 31.27], [1.54, 9.33, 30.41], [4.66, 9.33, 30.41], [4.1, 12.5, 28.57], [2.17, 12.49, 28.59], [1.47, 10.9, 27.86], [4.7, 10.92, 27.81], [3.93, 15.64, 44.36], [2.17, 15.64, 44.54], [1.57, 14.06, 43.81], [4.69, 14.06, 43.77], [4.04, 14.06, 41.91], [2.14, 14.06, 41.94], [1.55, 12.49, 41.08], [4.66, 12.49, 41.09], [4.05, 15.64, 39.29], [2.14, 15.64, 39.29], [1.53, 14.06, 38.41], [4.66, 14.06, 38.42], [4.05, 14.06, 36.63], [2.14, 14.06, 36.62], [1.53, 12.49, 35.75], [4.66, 12.49, 35.75], [4.05, 15.64, 33.96], [2.14, 15.64, 33.95], [1.53, 14.06, 33.08], [4.66, 14.06, 33.09], [4.06, 14.06, 31.28], [2.14, 14.06, 31.28], [1.54, 12.48, 30.41], [4.67, 12.49, 30.43], [4.08, 15.66, 28.61], [2.16, 15.67, 28.62], [1.48, 14.09, 27.89], [4.71, 14.09, 27.84], [3.93, 3.03, 44.36], [2.17, 3.03, 44.54], [1.57, 1.45, 43.81], [4.69, 1.45, 43.77], [4.04, 1.45, 41.91], [2.14, 1.45, 41.94], [1.55, 15.64, 41.08], [4.66, 15.64, 41.09], [4.05, 3.03, 39.29], [2.14, 3.03, 39.29], [1.53, 1.45, 38.41], [4.66, 1.45, 38.42], [4.05, 1.45, 36.63], [2.14, 1.45, 36.62], [1.53, 15.64, 35.75], [4.66, 15.64, 35.75], [4.05, 3.03, 33.96], [2.14, 3.03, 33.95], [1.53, 1.45, 33.08], [4.66, 1.45, 33.09], [4.05, 1.45, 31.3], [2.14, 1.45, 31.3], [1.53, 15.64, 30.43], [4.66, 15.64, 30.45], [4.05, 3.02, 28.64], [2.13, 3.05, 28.68], [1.43, 1.5, 27.92], [4.66, 1.47, 27.84], [3.93, 6.18, 44.36], [2.17, 6.18, 44.54], [1.57, 4.61, 43.81], [4.69, 4.61, 43.77], [4.04, 4.61, 41.91], [2.14, 4.61, 41.94], [1.55, 3.03, 41.08], [4.66, 3.03, 41.09], [4.05, 6.18, 39.29], [2.14, 6.18, 39.29], [1.53, 4.61, 38.41], [4.66, 4.61, 38.42], [4.05, 4.61, 36.63], [2.14, 4.61, 36.62], [1.53, 3.03, 35.75], [4.66, 3.03, 35.75], [4.05, 6.18, 33.96], [2.14, 6.18, 33.95], [1.53, 4.61, 33.08], [4.66, 4.61, 33.09], [4.05, 4.61, 31.29], [2.14, 4.61, 31.31], [1.52, 3.03, 30.46], [4.65, 3.03, 30.47], [4.08, 6.16, 28.6], [2.16, 6.16, 28.69], [1.42, 4.61, 27.96], [4.65, 4.57, 27.84], [3.93, 9.33, 44.36], [2.17, 9.33, 44.54], [1.57, 7.76, 43.81], [4.69, 7.76, 43.77], [4.04, 7.76, 41.91], [2.14, 7.76, 41.94], [1.55, 6.18, 41.08], [4.66, 6.18, 41.09], [4.05, 9.33, 39.29], [2.14, 9.33, 39.29], [1.53, 7.76, 38.41], [4.66, 7.76, 38.42], [4.05, 7.76, 36.63], [2.14, 7.76, 36.62], [1.53, 6.18, 35.75], [4.66, 6.18, 35.75], [4.05, 9.33, 33.96], [2.14, 9.33, 33.95], [1.53, 7.76, 33.08], [4.66, 7.76, 33.09], [4.06, 7.76, 31.28], [2.14, 7.77, 31.29], [1.53, 6.18, 30.47], [4.66, 6.18, 30.45], [4.1, 9.33, 28.54], [2.16, 9.29, 28.56], [1.45, 7.68, 27.92], [4.69, 7.72, 27.78]], "relaxed_positions_A": [[1.85, 5.63, 6.66], [3.17, 1.68, 6.67], [5.02, 0.47, 7.47], [0.0, 4.42, 7.46], [2.51, 2.46, 7.37], [2.51, 6.4, 7.37], [1.25, 2.44, 7.33], [3.76, 6.38, 7.33], [3.08, 3.28, 8.12], [1.94, 7.22, 8.13], [4.38, 0.91, 9.67], [0.64, 4.84, 9.67], [2.52, 3.64, 10.39], [2.51, 7.58, 10.39], [0.0, 5.63, 10.4], [5.03, 1.69, 10.41], [3.79, 5.62, 10.38], [1.24, 1.68, 10.38], [0.61, 6.42, 11.15], [4.42, 2.49, 11.15], [1.89, 4.06, 12.65], [3.15, 0.12, 12.65], [5.03, 6.83, 13.38], [5.03, 2.89, 13.38], [2.52, 0.92, 13.38], [2.52, 4.86, 13.38], [1.26, 0.92, 13.38], [3.78, 4.86, 13.38], [3.15, 1.73, 14.12], [1.89, 5.67, 14.12], [4.41, 7.28, 15.59], [0.63, 3.34, 15.59], [2.52, 2.17, 16.33], [2.52, 6.11, 16.33], [5.03, 4.14, 16.33], [5.03, 0.2, 16.33], [3.78, 4.14, 16.33], [1.26, 0.2, 16.33], [0.63, 4.94, 17.06], [4.41, 1.0, 17.06], [1.89, 2.61, 18.54], [3.15, 6.55, 18.54], [5.03, 5.39, 19.27], [5.03, 1.45, 19.27], [2.52, 7.36, 19.27], [2.52, 3.42, 19.27], [1.26, 7.36, 19.27], [3.78, 3.42, 19.27], [3.15, 0.28, 20.01], [1.89, 4.22, 20.01], [4.45, 5.83, 21.61], [0.73, 1.99, 21.56], [2.51, 0.66, 22.24], [2.51, 4.6, 22.3], [0.03, 2.69, 22.33], [0.04, 6.65, 22.32], [3.83, 2.72, 22.2], [1.29, 6.57, 22.44], [0.59, 3.37, 23.24], [4.46, 7.55, 22.93], [1.14, 0.76, 24.59], [3.32, 5.56, 24.6], [4.42, 3.07, 25.74], [4.49, 15.15, 25.61], [2.49, 5.73, 25.51], [2.13, 1.31, 25.05], [2.01, 4.71, 26.07], [3.23, 1.28, 24.47], [2.14, 6.89, 25.86], [2.09, 1.97, 26.15], [1.85, 13.51, 6.66], [3.17, 9.56, 6.67], [5.02, 8.35, 7.47], [0.0, 12.3, 7.46], [2.51, 10.34, 7.37], [2.51, 14.28, 7.37], [1.25, 10.32, 7.33], [3.76, 14.26, 7.33], [3.08, 11.16, 8.12], [1.94, 15.1, 8.13], [4.38, 8.79, 9.67], [0.64, 12.72, 9.67], [2.52, 11.52, 10.39], [2.51, 15.46, 10.39], [0.0, 13.51, 10.4], [5.03, 9.57, 10.41], [3.79, 13.5, 10.38], [1.24, 9.56, 10.38], [0.61, 14.3, 11.15], [4.42, 10.37, 11.15], [1.89, 11.94, 12.65], [3.15, 8.0, 12.65], [5.03, 14.71, 13.38], [5.03, 10.77, 13.38], [2.52, 8.8, 13.38], [2.52, 12.74, 13.38], [1.26, 8.8, 13.38], [3.78, 12.74, 13.38], [3.15, 9.61, 14.12], [1.89, 13.55, 14.12], [4.41, 15.16, 15.59], [0.63, 11.22, 15.59], [2.52, 10.05, 16.33], [2.52, 13.99, 16.33], [5.03, 12.02, 16.33], [5.03, 8.08, 16.33], [3.78, 12.02, 16.33], [1.26, 8.08, 16.33], [0.63, 12.82, 17.06], [4.41, 8.88, 17.06], [1.89, 10.49, 18.54], [3.15, 14.43, 18.54], [5.03, 13.27, 19.27], [5.03, 9.33, 19.27], [2.52, 15.24, 19.27], [2.52, 11.3, 19.27], [1.26, 15.24, 19.27], [3.78, 11.3, 19.27], [3.15, 8.16, 20.01], [1.89, 12.1, 20.01], [4.43, 13.53, 21.49], [0.68, 9.78, 21.47], [2.49, 8.59, 22.27], [2.46, 12.46, 22.21], [5.01, 10.51, 22.2], [0.0, 14.4, 22.16], [3.77, 10.52, 22.06], [1.25, 14.45, 22.13], [0.52, 11.22, 23.07], [4.39, 15.2, 22.86], [0.95, 9.38, 25.13], [2.97, 13.2, 24.43], [4.49, 11.45, 25.44], [4.46, 7.69, 25.37], [2.0, 13.6, 25.08], [2.04, 9.94, 25.23], [0.84, 13.33, 24.79], [3.04, 9.58, 24.58], [2.23, 14.37, 26.09], [2.17, 10.95, 26.01], [3.94, 12.48, 44.36], [2.18, 12.48, 44.54], [1.58, 10.9, 43.81], [4.7, 10.9, 43.76], [4.05, 10.9, 41.91], [2.15, 10.9, 41.93], [1.56, 9.32, 41.08], [4.67, 9.32, 41.08], [4.06, 12.48, 39.29], [2.15, 12.48, 39.28], [1.55, 10.9, 38.41], [4.67, 10.9, 38.41], [4.06, 10.9, 36.62], [2.15, 10.9, 36.61], [1.55, 9.32, 35.74], [4.67, 9.32, 35.75], [4.06, 12.48, 33.96], [2.15, 12.48, 33.95], [1.55, 10.9, 33.08], [4.67, 10.9, 33.08], [4.08, 10.9, 31.27], [2.15, 10.9, 31.26], [1.55, 9.32, 30.41], [4.67, 9.32, 30.39], [4.11, 12.49, 28.56], [2.18, 12.48, 28.58], [1.48, 10.9, 27.87], [4.71, 10.91, 27.78], [3.94, 15.63, 44.36], [2.18, 15.63, 44.54], [1.58, 14.05, 43.81], [4.7, 14.05, 43.76], [4.05, 14.05, 41.91], [2.15, 14.05, 41.93], [1.56, 12.48, 41.08], [4.67, 12.47, 41.08], [4.06, 15.63, 39.29], [2.15, 15.63, 39.28], [1.55, 14.05, 38.41], [4.67, 14.05, 38.41], [4.06, 14.05, 36.62], [2.15, 14.05, 36.61], [1.55, 12.48, 35.74], [4.67, 12.48, 35.75], [4.06, 15.63, 33.96], [2.15, 15.63, 33.95], [1.55, 14.05, 33.08], [4.67, 14.05, 33.08], [4.08, 14.05, 31.28], [2.16, 14.05, 31.27], [1.55, 12.48, 30.41], [4.67, 12.48, 30.42], [4.09, 15.64, 28.6], [2.17, 15.66, 28.61], [1.48, 14.08, 27.89], [4.71, 14.08, 27.8], [3.94, 3.02, 44.36], [2.18, 3.02, 44.54], [1.58, 1.44, 43.81], [4.7, 1.44, 43.76], [4.05, 1.44, 41.91], [2.15, 1.44, 41.93], [1.56, 15.63, 41.08], [4.67, 15.63, 41.08], [4.06, 3.02, 39.29], [2.15, 3.02, 39.28], [1.55, 1.44, 38.41], [4.67, 1.44, 38.41], [4.06, 1.44, 36.62], [2.15, 1.44, 36.61], [1.55, 15.63, 35.74], [4.67, 15.63, 35.75], [4.06, 3.02, 33.96], [2.15, 3.02, 33.95], [1.55, 1.44, 33.08], [4.67, 1.44, 33.08], [4.06, 1.44, 31.29], [2.15, 1.45, 31.29], [1.54, 15.64, 30.43], [4.67, 15.64, 30.43], [4.06, 3.01, 28.62], [2.14, 3.04, 28.65], [1.44, 1.48, 27.91], [4.67, 1.45, 27.78], [3.94, 6.17, 44.36], [2.18, 6.17, 44.54], [1.58, 4.6, 43.81], [4.7, 4.6, 43.76], [4.05, 4.6, 41.91], [2.15, 4.6, 41.93], [1.56, 3.02, 41.08], [4.67, 3.02, 41.08], [4.06, 6.17, 39.29], [2.15, 6.17, 39.28], [1.55, 4.6, 38.41], [4.67, 4.6, 38.41], [4.06, 4.6, 36.62], [2.15, 4.6, 36.61], [1.55, 3.02, 35.74], [4.67, 3.02, 35.75], [4.06, 6.17, 33.96], [2.15, 6.17, 33.95], [1.55, 4.6, 33.08], [4.67, 4.6, 33.08], [4.06, 4.6, 31.29], [2.15, 4.6, 31.3], [1.53, 3.02, 30.45], [4.66, 3.02, 30.45], [4.08, 6.14, 28.57], [2.16, 6.15, 28.66], [1.43, 4.6, 27.93], [4.66, 4.56, 27.78], [3.94, 9.32, 44.36], [2.18, 9.32, 44.54], [1.58, 7.75, 43.81], [4.7, 7.75, 43.76], [4.05, 7.75, 41.91], [2.15, 7.75, 41.93], [1.56, 6.17, 41.08], [4.67, 6.17, 41.08], [4.06, 9.32, 39.29], [2.15, 9.32, 39.28], [1.55, 7.75, 38.41], [4.67, 7.75, 38.41], [4.06, 7.75, 36.62], [2.15, 7.75, 36.61], [1.55, 6.17, 35.74], [4.67, 6.17, 35.75], [4.06, 9.32, 33.96], [2.15, 9.32, 33.95], [1.55, 7.75, 33.08], [4.67, 7.75, 33.08], [4.07, 7.75, 31.27], [2.15, 7.75, 31.28], [1.54, 6.17, 30.46], [4.67, 6.17, 30.42], [4.1, 9.32, 28.53], [2.17, 9.29, 28.55], [1.45, 7.69, 27.94], [4.69, 7.72, 27.75]], "largest_force_eV_per_A": 0.216}, "notes_on_the_results": {"warnings": ["The joined cell has rearranged, moving an atom of O in NaNO₃ by 1.7 Å, and another search could end elsewhere."]}, "run_times": ["structure search with the learned potential PET-MAD and D3 (280 atoms): 1,193 s on 16 vCPUs (Intel Xeon).", "r²SCAN+rVV10 potentials and edges of a bulk crystal in our DFT code, 2 runs (4 to 10 atoms): 4 to 6 s each on 16 vCPUs (AMD EPYC).", "HSE06 band edges of a bulk crystal in our DFT code, 2 runs (4 to 10 atoms): 7 to 8 s each on 16 vCPUs (AMD EPYC, Intel Xeon).", "r²SCAN+rVV10 relaxation of a slab in our DFT code, 3 runs (140 to 280 atoms): 122 to 3,424 s each on 16 vCPUs (AMD EPYC, Intel Xeon).", "r²SCAN+rVV10 single point of a slab in our DFT code, 3 runs (140 to 280 atoms): 49 to 181 s each on 16 vCPUs (AMD EPYC, Intel Xeon)."]}